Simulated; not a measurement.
{"material": "P6₃/mmc BN(0001) on F-43m SiGe(110)", "family": "junctions of semiconductors and insulators", "design": {"substrate": "SiGe", "film": "BN", "fit": 1}, "method": "One abrupt interface between two stoichiometric slabs in vacuum, at 0 K, with the film strained to the substrate. Indices are on the axes of each space group's standard setting. Each crystal was relaxed beforehand in r²SCAN+rVV10 in VASP. The learned potential PET-MAD ranked its faces and endings, and with D3 chose the arrangement, and but for magnetic metals and some other magnets set the film's thinning and inner displacements and each slab's far face, which DFT holds as they are. r²SCAN+rVV10 in our DFT code (PAW, 480 eV, dipole correction) relaxed up to 6 Å on each side of the interface, and the same atoms of each slab alone, for up to three pairs of endings. The values are those of the pair with the highest work of separation less the cost of its two cuts, which is the potential's less what the bare slabs gain in DFT. Band edges are those of the unstrained bulk crystals in HSE06, plus any spin–orbit shift from r²SCAN in VASP, lined up by the atoms' potentials in each slab's middle, and followed to the interface along any field there.", "check_against_measurements": {"summary": "The valence offsets were compared with published measurements on 103 pairs, whatever face was measured, and the conduction offsets on 40, many of them derived from measured gaps. They were 0.91 and 0.93 eV off (root mean square). Half of the valence offsets were within 0.38 eV, but 19 missed by over 1 eV, and the worst by 3.9 eV. Sorted afterwards, those with a face that is said to be made neutral by a partly filled plane, or with a warning of a field, did no better than predicting no change, and those with a gap of over 6 eV were about 1.2 eV off. The work and the dipole are unchecked. About a fifth of the library was added after this comparison: most of its magnets, ordered alloys and semimetals, every crystal of over 24 atoms, and those with Pr, Nd or a noble gas.", "properties": {"valence offset": {"bar": "missed, with a mean error in a change of 0.92 eV, against a bar of 0.35 and 1.76 for predicting no change", "least_change_taken_as_resolved": "0.95 eV"}, "conduction offset": {"bar": "missed, with a mean error in a change of 0.70 eV, against a bar of 0.35 and 1.42 for predicting no change", "least_change_taken_as_resolved": "0.95 eV"}}}, "known_limit": "Our DFT code often warns that a k-mesh, which is shifted off Γ, lacks the crystal's symmetry. For 107 bulk crystals with that warning, the HSE06 gaps were within 0.1 eV of VASP's. Its effect on the slabs is untested.", "warnings": ["Nothing tests how far the two crystals would react in time, or whether this interface could be grown. Other faces, endings or oxygen contents can give very different values."], "caution": "Some of these results are doubtful; see the notes after them.", "substrate": {"formula": "SiGe", "space_group": "F-43m", "lattice_lengths_A": [5.53, 5.53, 5.53], "face": "(110)", "cells_in_the_ending": 1, "outer_planes_before_relaxing": "SiGe, SiGe at 2.0 Å", "on_the_relaxed_bare_face": "each element's outermost atom lies at a depth of 0.0 Å for Ge and 0.8 Å for Si", "hse06_gap_eV": 1.01, "r2scan_rvv10_gap_without_spin_orbit_coupling_eV": 0.72, "spin_orbit_coupling_included": true, "bare_ionisation_energy_eV": 5.16, "bare_electron_affinity_eV": 4.15}, "film": {"formula": "BN", "space_group": "P6_3/mmc", "lattice_lengths_A": [2.502, 2.502, 6.471], "face": "(0001)", "cells_in_the_ending": 1, "outer_planes_before_relaxing": "BN, BN at 3.2 Å", "on_the_relaxed_bare_face": "each element's outermost atom lies at a depth of 0.0 Å for N and 0.0 Å for B", "note": "The lattice lengths are the unstrained crystal's, and the bare levels the strained film's.", "hse06_gap_eV": 5.52, "r2scan_rvv10_gap_without_spin_orbit_coupling_eV": 4.72, "spin_orbit_coupling_included": false, "bare_ionisation_energy_eV": 7.05, "bare_electron_affinity_eV": 1.54}, "fit": "15 cells of BN(0001) on 4 of SiGe(110), with [11-20] along [1-10], in 86.5 Å² and 284 atoms; the film is strained by +4.2% and +2.1% in the plane and +0.4% along its normal", "values": {"valence_offset_eV": -2.23, "conduction_offset_eV": 2.28, "work_of_separation_J_per_m2": 0.26, "shortest_distance_across_A": 3.4, "interface_dipole_eV": -0.34, "alignment": "straddling (type I), with the lower conduction edge in SiGe and the higher valence edge in SiGe"}, "standard_errors": {}, "definitions": {"valence_offset_eV": "The film's valence edge less the substrate's.", "conduction_offset_eV": "The film's conduction edge less the substrate's.", "work_of_separation_J_per_m2": "The energy to part the interface into two relaxed slabs, with the film still strained.", "shortest_distance_across_A": "The shortest distance between an atom of the substrate and one of the film.", "interface_dipole_eV": "How far joining raises the film's levels against the substrate's, from where a common vacuum level puts them."}, "search": ["the learned potential PET-MAD, with D3's dispersion, relaxed 32 placings, and has a work of separation of 0.23 J/m² for this one", "SiGe ends, before relaxing and in one cell of its face, in SiGe, SiGe at 2.0 Å", "BN ends, before relaxing and in one cell of its face, in BN, BN at 3.2 Å", "the far face of SiGe, away from the interface, is capped with hydrogen, which the count of atoms includes"], "other_endings": [], "bonding": "shortest distance across 3.40 Å (B–Ge, the film's atom first); contacts within 1.17 times their covalent radii and 0.7 Å of both atoms' shortest: none", "structure": {"cell_A": [[-7.821, 0.0, 0.0], [-3.911, -11.061, 0.0], [0.0, 0.0, 57.6]], "symbols": "Ge Si Ge Si Ge Si Ge Si Ge Si Ge Si Ge Si Ge Si Ge Si Ge Si Ge Si Ge Si H H Ge Si Ge Si Ge Si Ge Si Ge Si Ge Si Ge Si Ge Si Ge Si Ge Si Ge Si Ge Si H H Ge Si Ge Si Ge Si Ge Si Ge Si Ge Si Ge Si Ge Si Ge Si Ge Si Ge Si Ge Si H H Ge Si Ge Si Ge Si Ge Si Ge Si Ge Si Ge Si Ge Si Ge Si Ge Si Ge Si Ge Si H H B N B N B N B N B N B N B N B N B N B N B N B N B N B N B N B N B N B N B N B N B N B N B N B N B N B N B N B N B N B N B N B N B N B N B N B N B N B N B N B N B N B N B N B N B N B N B N B N B N B N B N B N B N B N B N B N B N B N B N B N B N B N B N B N B N B N B N B N B N B N B N B N B N B N B N B N B N B N B N B N B N B N B N B N B N B N B N B N B N B N", "substrate_atoms": 104, "positions_from_the_learned_potential_A": [[-5.86, -2.78, 8.45], [-3.9, -4.13, 8.44], [-7.81, -5.53, 10.37], [-5.86, -1.38, 10.37], [-5.86, -2.76, 12.33], [-7.82, -4.15, 12.32], [-7.82, -5.53, 14.28], [-5.87, -1.38, 14.28], [-5.87, -2.77, 16.24], [-7.82, -4.15, 16.24], [-7.82, -0.0, 18.19], [-5.87, -1.38, 18.19], [-5.87, -2.77, 20.15], [-7.82, -4.15, 20.15], [-7.82, -5.53, 22.1], [-5.87, -1.38, 22.1], [-5.87, -2.77, 24.06], [-7.82, -4.15, 24.06], [-7.82, -5.53, 26.02], [-5.87, -1.37, 26.01], [-5.87, -2.8, 27.95], [-7.82, -4.21, 28.04], [-7.86, -5.31, 30.21], [-5.87, -1.0, 29.49], [-5.86, -1.89, 7.2], [-3.9, -5.01, 7.23], [-1.95, -2.78, 8.45], [-7.81, -4.13, 8.44], [-3.9, -5.53, 10.37], [-1.95, -1.38, 10.37], [-1.95, -2.76, 12.33], [-3.91, -4.15, 12.32], [-3.91, -5.53, 14.28], [-1.96, -1.38, 14.28], [-1.96, -2.77, 16.24], [-3.91, -4.15, 16.24], [-3.91, -0.0, 18.19], [-1.96, -1.38, 18.19], [-1.96, -2.77, 20.15], [-3.91, -4.15, 20.15], [-3.91, -5.53, 22.1], [-1.96, -1.38, 22.1], [-1.96, -2.77, 24.06], [-3.91, -4.15, 24.06], [-3.91, -5.53, 26.03], [-1.96, -1.37, 26.01], [-1.96, -2.8, 27.95], [-3.91, -4.22, 28.06], [-3.94, -5.33, 30.24], [-1.95, -1.0, 29.49], [-1.95, -1.89, 7.2], [-7.81, -5.01, 7.23], [-5.86, -8.31, 8.45], [-3.9, -9.66, 8.44], [-7.81, -11.06, 10.37], [-5.86, -6.91, 10.37], [-5.86, -8.29, 12.33], [-7.82, -9.68, 12.32], [-3.91, 0.0, 14.28], [-5.87, -6.91, 14.28], [-5.87, -8.3, 16.24], [-7.82, -9.68, 16.24], [-7.82, -5.53, 18.19], [-5.87, -6.91, 18.19], [-5.87, -8.3, 20.15], [-7.82, -9.68, 20.15], [-3.91, 0.0, 22.1], [-5.87, -6.91, 22.1], [-5.87, -8.3, 24.06], [-7.82, -9.68, 24.06], [-7.82, -11.04, 26.03], [-5.87, -6.92, 26.02], [-5.89, -8.31, 27.98], [-7.84, -9.73, 28.08], [-7.83, -10.92, 30.21], [-5.9, -6.48, 29.51], [-5.86, -7.42, 7.2], [-3.9, -10.54, 7.23], [-9.77, -8.31, 8.45], [-7.81, -9.66, 8.44], [-11.72, -11.06, 10.37], [-9.77, -6.91, 10.37], [-9.77, -8.29, 12.33], [-3.91, -9.68, 12.32], [0.0, 0.0, 14.28], [-9.78, -6.91, 14.28], [-9.78, -8.3, 16.24], [-3.91, -9.68, 16.24], [-3.91, -5.53, 18.19], [-9.78, -6.91, 18.19], [-9.78, -8.3, 20.15], [-3.91, -9.68, 20.15], [0.0, 0.0, 22.1], [-9.78, -6.91, 22.1], [-9.78, -8.3, 24.06], [-3.91, -9.68, 24.06], [-3.91, -11.04, 26.04], [-9.78, -6.92, 26.02], [-9.79, -8.31, 27.98], [-3.93, -9.73, 28.08], [-3.91, -10.91, 30.22], [-9.81, -6.49, 29.51], [-9.77, -7.42, 7.2], [-7.81, -10.54, 7.23], [-3.8, -3.36, 50.4], [-2.5, -2.63, 50.4], [-2.5, -2.62, 47.01], [-3.81, -3.35, 47.01], [-3.81, -3.35, 43.61], [-2.51, -2.62, 43.61], [-2.51, -2.62, 40.36], [-3.81, -3.35, 40.36], [-3.81, -3.37, 36.96], [-2.5, -2.64, 36.96], [-2.47, -2.63, 33.55], [-3.77, -3.36, 33.56], [-5.1, -5.57, 50.4], [-3.8, -4.84, 50.4], [-3.81, -4.83, 47.01], [-5.11, -5.56, 47.01], [-5.12, -5.57, 43.61], [-3.81, -4.83, 43.61], [-3.81, -4.83, 40.36], [-5.12, -5.56, 40.36], [-5.11, -5.58, 36.96], [-3.81, -4.85, 36.95], [-3.78, -4.84, 33.56], [-5.08, -5.58, 33.58], [-6.41, -7.78, 50.4], [-5.1, -7.05, 50.4], [-5.11, -7.04, 47.01], [-6.42, -7.77, 47.01], [-6.42, -7.78, 43.61], [-5.12, -7.04, 43.61], [-5.12, -7.04, 40.36], [-6.42, -7.78, 40.36], [-6.41, -7.8, 36.96], [-5.11, -7.06, 36.96], [-5.08, -7.06, 33.57], [-6.39, -7.79, 33.58], [-7.71, -10.0, 50.4], [-6.41, -9.26, 50.4], [-6.42, -9.25, 47.01], [-7.72, -9.99, 47.01], [-7.72, -9.99, 43.61], [-6.42, -9.26, 43.61], [-6.42, -9.25, 40.36], [-7.72, -9.99, 40.36], [-7.72, -10.01, 36.96], [-6.42, -9.27, 36.96], [-6.39, -9.27, 33.57], [-7.69, -10.0, 33.6], [-5.1, -1.15, 50.4], [-3.8, -0.41, 50.4], [-3.81, -0.4, 47.01], [-5.11, -1.14, 47.01], [-5.12, -1.14, 43.61], [-3.81, -0.41, 43.61], [-3.81, -0.4, 40.36], [-5.12, -1.14, 40.36], [-5.11, -1.16, 36.96], [-3.81, -0.43, 36.96], [-3.77, -0.42, 33.57], [-5.08, -1.15, 33.56], [-1.19, -3.36, 50.4], [-7.71, -2.63, 50.4], [-7.72, -2.62, 47.01], [-1.2, -3.35, 47.01], [-1.21, -3.35, 43.61], [-7.73, -2.62, 43.61], [-7.72, -2.62, 40.36], [-1.2, -3.35, 40.36], [-1.2, -3.37, 36.96], [-7.72, -2.64, 36.95], [-7.68, -2.63, 33.56], [-8.99, -3.36, 33.56], [-2.5, -5.57, 50.4], [-9.02, -4.84, 50.4], [-9.02, -4.83, 47.01], [-2.5, -5.56, 47.01], [-2.51, -5.57, 43.61], [-9.03, -4.83, 43.61], [-9.03, -4.83, 40.36], [-2.51, -5.56, 40.36], [-2.5, -5.58, 36.95], [-9.02, -4.85, 36.96], [-8.99, -4.84, 33.57], [-2.47, -5.58, 33.57], [-3.8, -7.78, 50.4], [-2.5, -7.05, 50.4], [-2.5, -7.04, 47.01], [-3.81, -7.77, 47.01], [-3.81, -7.78, 43.61], [-2.51, -7.04, 43.61], [-2.51, -7.04, 40.36], [-3.81, -7.78, 40.36], [-3.81, -7.8, 36.95], [-2.5, -7.06, 36.95], [-10.3, -7.05, 33.57], [-3.78, -7.79, 33.56], [-5.1, -10.0, 50.4], [-3.8, -9.26, 50.4], [-3.81, -9.25, 47.01], [-5.11, -9.99, 47.01], [-5.12, -9.99, 43.61], [-3.81, -9.26, 43.61], [-3.81, -9.25, 40.36], [-5.12, -9.99, 40.36], [-5.11, -10.01, 36.95], [-3.81, -9.27, 36.96], [-3.78, -9.27, 33.56], [-5.08, -10.0, 33.57], [-2.5, -1.15, 50.4], [-1.19, -0.41, 50.4], [-1.2, -0.4, 47.01], [-2.5, -1.14, 47.01], [-2.51, -1.14, 43.61], [-1.21, -0.41, 43.61], [-1.2, -0.4, 40.36], [-2.51, -1.14, 40.36], [-2.5, -1.16, 36.95], [-1.2, -0.43, 36.95], [-1.17, -0.42, 33.57], [-2.47, -1.15, 33.56], [-6.41, -3.36, 50.4], [-5.1, -2.63, 50.4], [-5.11, -2.62, 47.01], [-6.42, -3.35, 47.01], [-6.42, -3.35, 43.61], [-5.12, -2.62, 43.61], [-5.12, -2.62, 40.36], [-6.42, -3.35, 40.36], [-6.41, -3.37, 36.95], [-5.11, -2.64, 36.96], [-5.08, -2.63, 33.55], [-6.38, -3.37, 33.56], [-7.71, -5.57, 50.4], [-6.41, -4.84, 50.4], [-6.42, -4.83, 47.01], [-7.72, -5.56, 47.01], [-7.72, -5.57, 43.61], [-6.42, -4.83, 43.61], [-6.42, -4.83, 40.36], [-7.72, -5.56, 40.36], [-7.71, -5.58, 36.96], [-6.41, -4.85, 36.96], [-6.38, -4.85, 33.57], [-7.69, -5.58, 33.59], [-9.02, -7.78, 50.4], [-7.71, -7.05, 50.4], [-7.72, -7.04, 47.01], [-9.02, -7.77, 47.01], [-9.03, -7.78, 43.61], [-7.73, -7.04, 43.61], [-7.72, -7.04, 40.36], [-9.03, -7.78, 40.36], [-9.02, -7.8, 36.96], [-7.72, -7.06, 36.96], [-7.69, -7.05, 33.58], [-8.99, -7.79, 33.56], [-10.32, -10.0, 50.4], [-9.02, -9.26, 50.4], [-9.02, -9.25, 47.01], [-10.33, -9.99, 47.01], [-10.33, -9.99, 43.61], [-9.03, -9.26, 43.61], [-9.03, -9.25, 40.36], [-10.33, -9.99, 40.36], [-10.33, -10.01, 36.96], [-9.02, -9.28, 36.96], [-8.99, -9.27, 33.58], [-10.29, -10.0, 33.57], [-7.71, -1.15, 50.4], [-6.41, -0.41, 50.4], [-6.42, -0.4, 47.01], [-7.72, -1.14, 47.01], [-7.72, -1.14, 43.61], [-6.42, -0.41, 43.61], [-6.42, -0.4, 40.36], [-7.72, -1.14, 40.36], [-7.72, -1.16, 36.96], [-6.41, -0.42, 36.96], [-6.38, -0.42, 33.57], [-7.68, -1.15, 33.56]], "relaxed_positions_A": [[-5.86, -2.78, 8.45], [-3.9, -4.13, 8.44], [-7.81, -5.53, 10.37], [-5.86, -1.38, 10.37], [-5.86, -2.76, 12.33], [-7.82, -4.15, 12.32], [-7.82, -5.53, 14.28], [-5.87, -1.38, 14.28], [-5.87, -2.77, 16.24], [-7.82, -4.15, 16.24], [-7.82, 0.0, 18.19], [-5.87, -1.38, 18.19], [-5.87, -2.77, 20.15], [-7.82, -4.15, 20.15], [-7.82, -5.53, 22.1], [-5.87, -1.38, 22.1], [-5.87, -2.77, 24.06], [-7.82, -4.15, 24.06], [-7.82, -5.52, 26.03], [-5.87, -1.38, 26.02], [-5.87, -2.8, 27.99], [-7.83, -4.2, 28.03], [-7.83, -5.3, 30.23], [-5.87, -0.96, 29.47], [-5.86, -1.89, 7.2], [-3.9, -5.01, 7.23], [-1.95, -2.78, 8.45], [-7.81, -4.13, 8.44], [-3.9, -5.53, 10.37], [-1.95, -1.38, 10.37], [-1.95, -2.76, 12.33], [-3.91, -4.15, 12.32], [-3.91, -5.53, 14.28], [-1.96, -1.38, 14.28], [-1.96, -2.77, 16.24], [-3.91, -4.15, 16.24], [-3.91, 0.0, 18.19], [-1.96, -1.38, 18.19], [-1.96, -2.77, 20.15], [-3.91, -4.15, 20.15], [-3.91, -5.53, 22.1], [-1.96, -1.38, 22.1], [-1.96, -2.77, 24.06], [-3.91, -4.15, 24.06], [-3.91, -5.52, 26.03], [-1.96, -1.38, 26.02], [-1.95, -2.8, 27.99], [-3.91, -4.19, 28.03], [-3.91, -5.3, 30.23], [-1.95, -0.97, 29.47], [-1.95, -1.89, 7.2], [-7.81, -5.01, 7.23], [-5.86, -8.31, 8.45], [-3.9, -9.66, 8.44], [-7.81, -11.06, 10.37], [-5.86, -6.91, 10.37], [-5.86, -8.29, 12.33], [-7.82, -9.68, 12.32], [-3.91, 0.0, 14.28], [-5.87, -6.91, 14.28], [-5.87, -8.3, 16.24], [-7.82, -9.68, 16.24], [-7.82, -5.53, 18.19], [-5.87, -6.91, 18.19], [-5.87, -8.3, 20.15], [-7.82, -9.68, 20.15], [-3.91, 0.0, 22.1], [-5.87, -6.91, 22.1], [-5.87, -8.3, 24.06], [-7.82, -9.68, 24.06], [-7.82, -11.05, 26.03], [-5.86, -6.91, 26.01], [-5.87, -8.31, 28.0], [-7.82, -9.7, 28.03], [-7.82, -10.84, 30.2], [-5.87, -6.48, 29.49], [-5.86, -7.42, 7.2], [-3.9, -10.54, 7.23], [-9.77, -8.31, 8.45], [-7.81, -9.66, 8.44], [-11.72, -11.06, 10.37], [-9.77, -6.91, 10.37], [-9.77, -8.29, 12.33], [-3.91, -9.68, 12.32], [0.0, 0.0, 14.28], [-9.78, -6.91, 14.28], [-9.78, -8.3, 16.24], [-3.91, -9.68, 16.24], [-3.91, -5.53, 18.19], [-9.78, -6.91, 18.19], [-9.78, -8.3, 20.15], [-3.91, -9.68, 20.15], [0.0, 0.0, 22.1], [-9.78, -6.91, 22.1], [-9.78, -8.3, 24.06], [-3.91, -9.68, 24.06], [-3.91, -11.05, 26.03], [-9.78, -6.91, 26.01], [-9.78, -8.32, 28.0], [-3.91, -9.71, 28.04], [-3.91, -10.84, 30.22], [-9.78, -6.49, 29.49], [-9.77, -7.42, 7.2], [-7.81, -10.54, 7.23], [-3.79, -3.36, 50.18], [-2.48, -2.62, 50.18], [-2.49, -2.61, 46.79], [-3.79, -3.35, 46.79], [-3.8, -3.35, 43.38], [-2.5, -2.62, 43.38], [-2.49, -2.61, 40.13], [-3.8, -3.35, 40.13], [-3.79, -3.38, 36.87], [-2.49, -2.65, 36.88], [-2.48, -2.63, 33.59], [-3.78, -3.36, 33.6], [-5.09, -5.57, 50.18], [-3.79, -4.83, 50.18], [-3.79, -4.82, 46.79], [-5.1, -5.56, 46.79], [-5.1, -5.56, 43.38], [-3.8, -4.83, 43.38], [-3.8, -4.83, 40.13], [-5.1, -5.56, 40.13], [-5.1, -5.59, 36.88], [-3.79, -4.86, 36.88], [-3.78, -4.83, 33.59], [-5.09, -5.57, 33.6], [-6.39, -7.78, 50.18], [-5.09, -7.05, 50.18], [-5.1, -7.04, 46.79], [-6.4, -7.77, 46.79], [-6.41, -7.78, 43.38], [-5.1, -7.04, 43.38], [-5.1, -7.04, 40.13], [-6.4, -7.77, 40.13], [-6.4, -7.81, 36.88], [-5.1, -7.07, 36.88], [-5.09, -7.05, 33.6], [-6.39, -7.78, 33.6], [-7.7, -9.99, 50.18], [-6.39, -9.26, 50.18], [-6.4, -9.25, 46.79], [-7.7, -9.98, 46.79], [-7.71, -9.99, 43.38], [-6.41, -9.25, 43.38], [-6.4, -9.25, 40.13], [-7.71, -9.98, 40.13], [-7.7, -10.02, 36.88], [-6.4, -9.28, 36.88], [-6.39, -9.26, 33.61], [-7.69, -9.99, 33.63], [-5.09, -1.14, 50.18], [-3.79, -0.41, 50.18], [-3.79, -0.4, 46.79], [-5.1, -1.13, 46.79], [-5.1, -1.14, 43.38], [-3.8, -0.4, 43.38], [-3.8, -0.4, 40.13], [-5.1, -1.14, 40.13], [-5.1, -1.17, 36.88], [-3.8, -0.44, 36.88], [-3.78, -0.41, 33.61], [-5.09, -1.14, 33.59], [-1.18, -3.36, 50.18], [-7.7, -2.62, 50.18], [-7.7, -2.61, 46.79], [-1.19, -3.35, 46.79], [-1.19, -3.35, 43.38], [-7.71, -2.62, 43.38], [-7.71, -2.61, 40.13], [-1.19, -3.35, 40.13], [-1.19, -3.38, 36.88], [-7.7, -2.65, 36.88], [-7.69, -2.62, 33.59], [-9.0, -3.36, 33.59], [-2.48, -5.57, 50.18], [-9.0, -4.83, 50.18], [-9.01, -4.82, 46.79], [-2.49, -5.56, 46.79], [-2.49, -5.56, 43.38], [-9.01, -4.83, 43.38], [-9.01, -4.83, 40.13], [-2.49, -5.56, 40.13], [-2.49, -5.59, 36.88], [-9.01, -4.86, 36.88], [-9.0, -4.84, 33.6], [-2.48, -5.57, 33.6], [-3.79, -7.78, 50.18], [-2.48, -7.05, 50.18], [-2.49, -7.04, 46.79], [-3.79, -7.77, 46.79], [-3.8, -7.78, 43.38], [-2.5, -7.04, 43.38], [-2.49, -7.04, 40.13], [-3.8, -7.77, 40.13], [-3.79, -7.81, 36.88], [-2.49, -7.07, 36.88], [-10.3, -7.05, 33.59], [-3.78, -7.78, 33.59], [-5.09, -9.99, 50.18], [-3.79, -9.26, 50.18], [-3.79, -9.25, 46.79], [-5.1, -9.98, 46.79], [-5.1, -9.99, 43.38], [-3.8, -9.25, 43.38], [-3.8, -9.25, 40.13], [-5.1, -9.98, 40.13], [-5.1, -10.02, 36.88], [-3.79, -9.28, 36.88], [-3.78, -9.26, 33.59], [-5.09, -9.99, 33.6], [-2.48, -1.14, 50.18], [-1.18, -0.41, 50.18], [-1.19, -0.4, 46.79], [-2.49, -1.13, 46.79], [-2.49, -1.14, 43.38], [-1.19, -0.4, 43.38], [-1.19, -0.4, 40.13], [-2.49, -1.14, 40.13], [-2.49, -1.17, 36.88], [-1.19, -0.44, 36.88], [-1.18, -0.41, 33.6], [-2.48, -1.15, 33.59], [-6.39, -3.36, 50.18], [-5.09, -2.62, 50.18], [-5.1, -2.61, 46.79], [-6.4, -3.35, 46.79], [-6.41, -3.35, 43.38], [-5.1, -2.62, 43.38], [-5.1, -2.61, 40.13], [-6.4, -3.35, 40.13], [-6.4, -3.38, 36.88], [-5.1, -2.65, 36.88], [-5.08, -2.62, 33.59], [-6.39, -3.36, 33.59], [-7.7, -5.57, 50.18], [-6.39, -4.83, 50.18], [-6.4, -4.82, 46.79], [-7.7, -5.56, 46.79], [-7.71, -5.56, 43.38], [-6.41, -4.83, 43.38], [-6.4, -4.83, 40.13], [-7.71, -5.56, 40.13], [-7.7, -5.59, 36.88], [-6.4, -4.86, 36.88], [-6.39, -4.83, 33.6], [-7.69, -5.57, 33.62], [-9.0, -7.78, 50.18], [-7.7, -7.05, 50.18], [-7.7, -7.04, 46.79], [-9.01, -7.77, 46.79], [-9.01, -7.78, 43.38], [-7.71, -7.04, 43.38], [-7.71, -7.04, 40.13], [-9.01, -7.77, 40.13], [-9.01, -7.81, 36.88], [-7.7, -7.07, 36.88], [-7.69, -7.05, 33.61], [-9.0, -7.78, 33.59], [-10.3, -9.99, 50.18], [-9.0, -9.26, 50.18], [-9.01, -9.25, 46.79], [-10.31, -9.98, 46.79], [-10.32, -9.99, 43.38], [-9.01, -9.25, 43.38], [-9.01, -9.25, 40.13], [-10.31, -9.98, 40.13], [-10.31, -10.02, 36.88], [-9.01, -9.28, 36.88], [-9.0, -9.26, 33.6], [-10.3, -9.99, 33.6], [-7.7, -1.14, 50.18], [-6.39, -0.41, 50.18], [-6.4, -0.4, 46.79], [-7.7, -1.13, 46.79], [-7.71, -1.14, 43.38], [-6.41, -0.4, 43.38], [-6.4, -0.4, 40.13], [-7.71, -1.14, 40.13], [-7.71, -1.17, 36.88], [-6.4, -0.44, 36.88], [-6.39, -0.41, 33.6], [-7.7, -1.14, 33.59]], "largest_force_eV_per_A": 0.075}, "notes_on_the_results": {"warnings": ["Alone, the slab of SiGe has states deep in its gap, as a face that isn't fully reconstructed does. Its bare levels, the dipole and the work may therefore be far from a real surface's, and so may the line-up where the crystals hardly bond.", "In the slab of BN, the elements' potentials have shifted from the bulk's by amounts that differ by 0.29 eV, and their mean places its edges.", "The joined cell has next to no gap in r²SCAN, so the offsets depend on how the states there are filled."]}, "run_times": ["structure search with the learned potential PET-MAD and D3 (284 atoms): 1,044 s on 16 vCPUs (Intel Xeon).", "r²SCAN+rVV10 potentials and edges of a bulk crystal in our DFT code, 2 runs (2 to 4 atoms): 3 s each on 16 vCPUs (AMD EPYC).", "HSE06 band edges of a bulk crystal in our DFT code, 2 runs (2 to 4 atoms): 4 s each on 16 vCPUs (AMD EPYC).", "r²SCAN+rVV10 relaxation of a slab in our DFT code, 3 runs (104 to 284 atoms): 60 to 857 s each on 16 vCPUs (AMD EPYC).", "r²SCAN+rVV10 single point of a slab in our DFT code, 3 runs (104 to 284 atoms): 60 to 316 s each on 16 vCPUs (AMD EPYC)."]}